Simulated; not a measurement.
{"formula": "K2GdP2S7", "space_group": "C2", "property": "magnetic ground state among collinear orders", "method": {"name": "r²SCAN+rVV10", "program": "dft", "known_error": "On compounds whose moments are Gd's in our tests, it told rightly whether a magnet has a net moment or is an antiferromagnet in 74 of 88, and gave a net moment to 14 of the 68 antiferromagnets. Its competing phases and elements may have used any of our builds. Put on one zero, their energies agreed within 0.13 meV per atom in nine of ten, but about one magnetic run in fifty ended in another state."}, "notes": ["The moments are spins alone, and a site's is that within a sphere whose radius is about 0.4 of its atom's shortest bond.", "The gap in r²SCAN+rVV10 is typically 20 to 30% too narrow, by our tests."], "caution": "Some of these results are doubtful; see the notes after them.", "values": {"magnetic_order": "ferromagnetic", "kind_of_order_is_decided_in_this_method": false, "net_moment_μB_per_formula_unit": 7.0, "magnetisation_T": 0.26, "site_moments_μB": {"Gd": 6.99}, "list_of_orders": [{"order": "spins opposed in half of the Gd–Gd pairs at 5.30 Å, none at 7.23 Å and none at 8.46 Å", "energy_meV_per_magnetic_atom": -0.1}, {"order": "spins opposed in half of the Gd–Gd pairs at 5.30 Å, none at 7.23 Å and all at 8.46 Å", "energy_meV_per_magnetic_atom": -0.1}, {"order": "spins opposed in all of the Gd–Gd pairs at 5.30 Å, none at 7.23 Å and none at 8.46 Å", "energy_meV_per_magnetic_atom": 0.0}, {"order": "spins opposed in all of the Gd–Gd pairs at 5.30 Å, none at 7.23 Å and all at 8.46 Å", "energy_meV_per_magnetic_atom": 0.0}, {"order": "parallel spins", "energy_meV_per_magnetic_atom": 0}]}, "structure": {"cell": {"a": 22.452, "b": 6.68, "c": 8.464, "beta": 78.21}, "sites": [["K", "4c", 0.0261, 0, 0.2264], ["K", "4c", 0.194, -0.0317, 0.6363], ["Gd", "4c", 0.1563, 0.4831, 0.0471], ["P", "4c", 0.0309, 0.497, 0.8801], ["P", "4c", 0.2005, 0.0286, 0.224], ["S", "4c", 0.0227, 0.4947, 0.281], ["S", "4c", 0.0824, 0.2476, 0.8862], ["S", "4c", 0.083, 0.744, 0.891], ["S", "4c", 0.1451, 0.7887, 0.2895], ["S", "4c", 0.1583, 0.2744, 0.3373], ["S", "4c", 0.2171, 0.4866, 0.7157], ["S", "4c", 0.2176, 0.0922, 0.9805]], "relaxed_in": "r²SCAN+rVV10", "starting_structure": "a guess, made by putting other elements into another crystal's structure, and relaxing or resizing it with learned potentials"}, "ground_state": {"method": "r²SCAN+rVV10", "program": "dft", "energy_above_hull_meV_per_atom": 2}, "notes_on_the_results": {"notes": ["By their coarse meshes of k-points, the list's energies can be several meV off.", "The lowest orders that were compared lie within 1 meV per magnetic atom of each other, so in this method the crystal would order only below about 10 K, if at all, unless other pairs of spins couple more strongly.", "The crystal's relaxation moved far from the starting structure.", "The magnetic order is undecided, since the lowest states are too close to rank with confidence. One of them has opposed spins and no net moment, and the values are for another.", "This is the lowest state found from 17 collinear starts. The list's distances and energies, per Gd, are from rougher runs with fewer k-points, on the structure relaxed from parallel spins. The differences below zero are too small for those runs to tell, and the lowest had no final run. The gap depends on the order: in r²SCAN+rVV10 and on the same k-points, another state, with opposed spins and no net moment, has a gap that is 0.06 eV wider. The list leaves out further states, from 0.0 up."]}}